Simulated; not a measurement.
{"series": "Wet etching by H₃O⁺ (hydrolysis), with 3 further water molecules: M(OH)₂(H₂O)–OSi(OH)₃", "what_changes": "the element M", "about": "These values are gathered from the members' own records, and the series may have further members that aren't given here. A pair of members is compared in the methods that have both. The methods disagree on it if two put it in opposite orders, each by more than any stated margin, and it's otherwise too close to tell if one is within that margin. Signs are counted likewise. A percentage is null where the mean size is within the margin. Agreement between methods doesn't show that they're right.", "quantities": [{"quantity": "the free-energy barrier at 25 °C, in kJ/mol, as the largest rise from the separate reactants, their complex or an intermediate", "methods_and_checks": ["Each cluster is a free molecule, whose name gives the bond that breaks after a dash, or as atoms 1 and 2 of its SMILES, and one step's rate isn't a film's etch rate. The functionals' values are def2-TZVPD single points by PySCF 2.15.1, in SMD water unless another continuum is named, on B3LYP-D4's structures, which a learned potential proposed, and with B3LYP-D4's vibrations. Any CCSD(T) is Psi4 1.11's DLPNO, with MP2's correction to the basis limit and ωB97M-V's solvation. The separate reactants are the cluster alone, and the etchant with its waters, each at 1 mol/L but for water, which is pure. Every method's barrier is along the path whose top is the lowest found by ωB97M-V, though it may start from a minimum beside that path, and every method's highest free energy is on that same path, which needn't be the lowest by the other methods. These calculations missed their check against measurements. ωB97M-V's barriers are 13 kJ/mol (17%) off on average for molecules in water, and order 49 of 53 clearly different pairs rightly, but its differences are about as far off as the measured ones are large. Against films' etch rates it's 27 kJ/mol (30%) off for Si, Ge and their compounds, and 44 (54%) too low for metals' oxides. It orders only 24 of 35 clear pairs of films rightly, and wrongly makes nitride faster than silica in dilute HF, and Ge slower than Si in H₂O₂.", "A metal starts with at most four neighbours here, fewer than it has in many solids, and so may react far more easily than its film. Its levels include its uptake of water, which is taken to be fast, so they aren't like for like with a nonmetal's. It can take up only the case's own few waters, which it shares with any second metal, so it may still have too few.", "Water's own path also runs in such a bath, so a barrier above water's doesn't mean that this etchant slows the step."], "members": [{"member": "Al(OH)₂(H₂O)–OSi(OH)₃", "note": "Hydrolysis.", "ωB97M-V": 47.9, "PBE0-D3(BJ)": 34.8, "r²SCAN-D4": 42.8, "LC-ωPBE-D3(BJ)": 43.6, "CCSD(T)": 49.2, "ωB97M-V in C-PCM": 55.8}, {"member": "Ga(OH)₂(H₂O)–OSi(OH)₃", "note": "Hydrolysis.", "ωB97M-V": 36.6, "PBE0-D3(BJ)": 21.2, "r²SCAN-D4": 30.5, "LC-ωPBE-D3(BJ)": 28.6, "ωB97M-V in C-PCM": 43.8}, {"member": "In(OH)₂(H₂O)–OSi(OH)₃", "note": "Hydrolysis. Its record lists a doubt.", "ωB97M-V": 42.2, "PBE0-D3(BJ)": 36.7, "r²SCAN-D4": 39.7, "LC-ωPBE-D3(BJ)": 41.0, "ωB97M-V in C-PCM": 46.1}, {"member": "Sc(OH)₂(H₂O)–OSi(OH)₃", "note": "Hydrolysis.", "ωB97M-V": 59.0, "PBE0-D3(BJ)": 48.1, "r²SCAN-D4": 49.7, "LC-ωPBE-D3(BJ)": 53.9, "ωB97M-V in C-PCM": 64.5}, {"member": "Y(OH)₂(H₂O)–OSi(OH)₃", "note": "Hydrolysis.", "ωB97M-V": 51.8, "PBE0-D3(BJ)": 40.6, "r²SCAN-D4": 45.8, "LC-ωPBE-D3(BJ)": 45.6, "ωB97M-V in C-PCM": 54.4}], "agreement": {"margin": 4.0, "all methods": {"on_each_member's_sign": {"agree": 5, "disagree": 0}, "on_each_pair's_order": {"agree": 5, "disagree": 0, "too_close_to_tell": 5}}, "PBE0-D3(BJ) against ωB97M-V": {"on_each_member's_sign": {"agree": 5, "disagree": 0}, "on_each_pair's_order": {"agree": 7, "disagree": 0, "too_close_to_tell": 3}, "mean_difference": -11.2, "mean_absolute_difference_as_percent_of_the_mean_size": 23.6, "mean_absolute_difference_in_changes_between_members_as_percent_of_their_mean_size": 40.4}, "r²SCAN-D4 against ωB97M-V": {"on_each_member's_sign": {"agree": 5, "disagree": 0}, "on_each_pair's_order": {"agree": 7, "disagree": 0, "too_close_to_tell": 3}, "mean_difference": -5.8, "mean_absolute_difference_as_percent_of_the_mean_size": 12.2, "mean_absolute_difference_in_changes_between_members_as_percent_of_their_mean_size": 26.8}, "LC-ωPBE-D3(BJ) against ωB97M-V": {"on_each_member's_sign": {"agree": 5, "disagree": 0}, "on_each_pair's_order": {"agree": 8, "disagree": 0, "too_close_to_tell": 2}, "mean_difference": -4.96, "mean_absolute_difference_as_percent_of_the_mean_size": 10.4, "mean_absolute_difference_in_changes_between_members_as_percent_of_their_mean_size": 28.5}, "ωB97M-V in C-PCM against ωB97M-V": {"on_each_member's_sign": {"agree": 5, "disagree": 0}, "on_each_pair's_order": {"agree": 8, "disagree": 0, "too_close_to_tell": 2}, "mean_difference": 5.42, "mean_absolute_difference_as_percent_of_the_mean_size": 11.4, "mean_absolute_difference_in_changes_between_members_as_percent_of_their_mean_size": 25.6}}}, {"quantity": "the path's highest free energy above the separate reactants at 25 °C, in kJ/mol", "methods_and_checks": ["Each cluster is a free molecule, whose name gives the bond that breaks after a dash, or as atoms 1 and 2 of its SMILES, and one step's rate isn't a film's etch rate. The functionals' values are def2-TZVPD single points by PySCF 2.15.1, in SMD water unless another continuum is named, on B3LYP-D4's structures, which a learned potential proposed, and with B3LYP-D4's vibrations. Any CCSD(T) is Psi4 1.11's DLPNO, with MP2's correction to the basis limit and ωB97M-V's solvation. The separate reactants are the cluster alone, and the etchant with its waters, each at 1 mol/L but for water, which is pure. Every method's barrier is along the path whose top is the lowest found by ωB97M-V, though it may start from a minimum beside that path, and every method's highest free energy is on that same path, which needn't be the lowest by the other methods. These calculations missed their check against measurements. ωB97M-V's barriers are 13 kJ/mol (17%) off on average for molecules in water, and order 49 of 53 clearly different pairs rightly, but its differences are about as far off as the measured ones are large. Against films' etch rates it's 27 kJ/mol (30%) off for Si, Ge and their compounds, and 44 (54%) too low for metals' oxides. It orders only 24 of 35 clear pairs of films rightly, and wrongly makes nitride faster than silica in dilute HF, and Ge slower than Si in H₂O₂.", "A metal starts with at most four neighbours here, fewer than it has in many solids, and so may react far more easily than its film. Its levels include its uptake of water, which is taken to be fast, so they aren't like for like with a nonmetal's. It can take up only the case's own few waters, which it shares with any second metal, so it may still have too few.", "Water's own path also runs in such a bath, so a barrier above water's doesn't mean that this etchant slows the step."], "members": [{"member": "Al(OH)₂(H₂O)–OSi(OH)₃", "ωB97M-V": 23.0, "PBE0-D3(BJ)": 19.7, "r²SCAN-D4": 18.0, "LC-ωPBE-D3(BJ)": 25.3, "CCSD(T)": 27.5, "ωB97M-V in C-PCM": 17.3}, {"member": "Ga(OH)₂(H₂O)–OSi(OH)₃", "ωB97M-V": 22.2, "PBE0-D3(BJ)": 18.9, "r²SCAN-D4": 14.6, "LC-ωPBE-D3(BJ)": 27.2, "ωB97M-V in C-PCM": 15.9}, {"member": "In(OH)₂(H₂O)–OSi(OH)₃", "PBE0-D3(BJ)": -10.5, "r²SCAN-D4": -22.1, "LC-ωPBE-D3(BJ)": -7.1, "ωB97M-V in C-PCM": -25.8}, {"member": "Sc(OH)₂(H₂O)–OSi(OH)₃", "ωB97M-V": -23.5, "PBE0-D3(BJ)": -20.4, "r²SCAN-D4": -26.2, "LC-ωPBE-D3(BJ)": -17.2, "ωB97M-V in C-PCM": -35.0}, {"member": "Y(OH)₂(H₂O)–OSi(OH)₃", "ωB97M-V": -53.6, "PBE0-D3(BJ)": -44.3, "r²SCAN-D4": -53.0, "LC-ωPBE-D3(BJ)": -48.1, "ωB97M-V in C-PCM": -88.4}]}]}